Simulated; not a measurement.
{"formula": "Cs2TcO4", "space_group": "Pnma", "property": "magnetic ground state among collinear orders", "method": {"name": "r²SCAN", "program": "dft", "known_error": "On insulators without a U in our tests, it told rightly whether a magnet has a net moment or is an antiferromagnet in 124 of 135, missed measured ordered moments by 0.4 μB on average, and gave an order to 9 of 22 that really have none. Its competing phases and elements may have used any of our builds. Put on one zero, their energies agreed within 0.13 meV per atom in nine of ten, but about one magnetic run in fifty ended in another state."}, "notes": ["The moments are spins alone, and a site's is that within a sphere whose radius is about 0.4 of its atom's shortest bond. That holds only a third to three quarters of a 4d or 5d ion's spin.", "A label such as O1 counts that element's sites, in the structure's order."], "caution": "Some of these results are doubtful; see the notes after them.", "values": {"magnetic_order": "antiferromagnetic", "kind_of_order_is_decided_in_this_method": false, "net_moment_μB_per_formula_unit": 0.0, "site_moments_μB": {"Tc": [0.4, -0.4], "O1": [0.06, -0.06], "O2": [0.07, -0.07], "O3": [0.07, -0.07]}, "list_of_orders": [{"order": "spins opposed in half of the Tc–Tc pairs at 5.34 Å, all at 5.82 Å and all at 6.49 Å", "energy_meV_per_magnetic_atom": -0.7}, {"order": "spins opposed in all of the Tc–Tc pairs at 5.34 Å, half at 5.82 Å and none at 6.49 Å", "energy_meV_per_magnetic_atom": -0.6}, {"order": "the ground state's order (spins opposed in all of the Tc–Tc pairs at 5.34 Å, all at 5.82 Å and none at 6.49 Å)", "energy_meV_per_magnetic_atom": -0.5}, {"order": "spins opposed in half of the Tc–Tc pairs at 5.34 Å, half at 5.82 Å and all at 6.49 Å", "energy_meV_per_magnetic_atom": -0.4}, {"order": "parallel spins", "energy_meV_per_magnetic_atom": 0}]}, "structure": {"cell": {"a": 8.553, "b": 6.485, "c": 11.499}, "sites": [["Cs", "4c", 0.0072, 0.25, 0.2048], ["Cs", "4c", 0.3345, 0.25, 0.9128], ["Tc", "4c", 0.2755, 0.25, 0.5786], ["O", "4c", 0.1987, 0.25, 0.4353], ["O", "4c", 0.4801, 0.25, 0.5973], ["O", "8d", 0.2067, 0.0181, 0.6412]], "relaxed_in": "r²SCAN", "starting_structure": "a guess, made by putting other elements into another crystal's structure, and relaxing or resizing it with learned potentials"}, "ground_state": {"method": "r²SCAN", "program": "dft", "energy_above_hull_meV_per_atom": 0}, "notes_on_the_results": {"notes": ["By their coarse meshes of k-points, the list's energies can be several meV off.", "The lowest orders that were compared lie within 1 meV per magnetic atom of each other, so in this method the crystal would order only below about 10 K, if at all, unless other pairs of spins couple more strongly.", "The magnetic order is undecided, since the lowest states are too close to rank with confidence. One of them has a net moment of 0.5 μB per formula unit, and the values are for another. Spins are opposed in all of the Tc–Tc pairs at 5.34 Å and in all at 5.82 Å. The spins form alternating (100) layers, 4.3 Å apart.", "This is the lowest state found from 11 collinear starts. The list's distances and energies, per Tc, are from rougher runs with fewer k-points, on the structure relaxed from parallel spins. With the full k-points, and relaxed only where that promised a gain, this state lies 0.5 meV per Tc below parallel spins. Relaxing this order promised next to no gain, so its structure is the one to which the parallel start relaxed. The order that is lowest in the list has no final run to set against this one, so the pattern of the opposed spins is in doubt. In the rougher runs, an opposed order at −0.4 meV per Tc has a gap in r²SCAN that is 0.05 eV wider than parallel spins'. The list leaves out further states, from −0.2 up.", "Without a U, the gap in r²SCAN of a compound with moments on an open d shell can be several times too narrow."]}}